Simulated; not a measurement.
{"reaction": "Mo(N(CH3)2)4 + cyclo[OSiH2OSiH2] → Mo(OSiH2OSiH2N(CH3)2)(N(CH3)2)3", "site": "cyclo[OSiH2OSiH2] stands for a siloxane ring of two Si. The surface is silica.", "what": "Exchange, which opens the ring. It breaks Mo–N and Si–O, and makes Mo–O and Si–N.", "about": "In area-selective deposition, unwanted growth often starts at a few sites or flaws of the surface that should stay bare. This is one first reaction at such a site, of a precursor, a fragment of one, an inhibitor, a co-reactant or a by-product. The second reactant is a small molecule that stands for one site of a surface, and its other groups only cap the bonds that would go on into the solid. It's free in the gas, so it lacks the solid's stiffness, crowding and neighbouring sites, and a cap that bends round and binds can set a value or a trend. Each molecule is taken as a monomer, though some dimerise, as many of Al's do. The entropies and rates are those of two free molecules, so they don't give a chance of sticking to a surface. The reaction was listed by rule, so the same pair may react faster in another way, and its molecules may never have been made. A complex may be held by a cap, and needn't be the lowest. Formulas show which atoms were joined at the start, and no multiple bonds.", "method": {"program": "PySCF 2.15.1, in Gaussian basis sets with density fitting. Elements beyond Kr have scalar-relativistic core potentials, and lighter ones no relativity.", "search": "The learned potential OrbMol-v2 searched each molecule's shapes, conformers and spins. It sought the path from random guesses with the bonds half made, and by drawing the free molecules together, and followed each saddle down on both sides. Isomers of one complex are taken to interconvert freely.", "structures": "The lowest few forms of each molecule and the lowest path's saddles were relaxed in ωB97X-D3(BJ), in def2-TZVP with def2-SVP on C and H. So were that path's intermediates, and the reactants' complex and the deepest one where the potential binds them by over 34 kJ/mol, in one whole spin. That functional also gave the harmonic vibrations (by finite differences), the dipoles, the Mayer bond orders and the Hirshfeld charges, whose free atoms are spherical, spin-restricted Hartree–Fock ones. A structure that is marked as repeated is ωB97X-V's instead, as are its vibrations.", "energies": "Single points on those structures in def2-TZVPD, with no counterpoise correction. ωB97M-V is the main method, and each molecule has the spin that is lowest in it. Open shells are unrestricted, and so is a singlet saddle, pair's complex or molecule with a partly filled d shell, where ωB97X-D3(BJ) finds that lower. Those states were tested for stability only in that functional, from which the others start. The d⁰ molecules of Cr, Ru and Os were tested too, unless a doubt says otherwise, but are taken as open shells only where all four functionals prefer that by 8 kJ/mol or more, since exact exchange favours it. Other singlet molecules are restricted and untested. r²SCAN has no exact exchange, and usually puts barriers too low. Spin–orbit coupling is left out, but for the levels of free O, OH and halogen atoms, which are from separate first-order PBE0 runs in our DFT code.", "thermal_terms": "Ideal gases at 1 bar, of rigid rotors with unscaled harmonic vibrations, each in one conformer. The entropy of modes under about 100 cm⁻¹ is damped by Grimme's formula. All the methods share these terms.", "rates": "Transition-state theory from the free reactants over each saddle, with Eckart's tunnelling. That is in series with their meeting, as hard spheres 5 Å across, and with the products' parting, by detailed balance with such a meeting (or for a single product, with its falling apart at kT/h). They're forward rates, in the limit of high pressure, with any complex in a steady state. An error of 10 kJ/mol changes one eightfold at 300 °C. The shared entropies' error can be tenfold too, and isn't in the spread."}, "known_errors": ["Against measurements on small molecules, ωB97M-V missed three of our five marks. Its reaction enthalpies are off by 7 kJ/mol on average (8%) in 27 cases with no transition metal, which passed, and by 20 (24%) in 14 with one, which missed. Its 16 rates of abstraction are off threefold on average, which passed. Its 12 other rates are off twentyfold, and their changes between like cases by 106%, which missed. The worst are its only two of transition metals: Ti(NMe2)4 with NH3 is ten million times too slow, for no known reason, and Fe(CO)4 with H2, which changes spin, 20,000 times too fast. Its 20 activation energies are off by 7 kJ/mol (42%), which missed. In that order CCSD(T), which lacks that Ti case, is off by 6%, 16%, elevenfold, eightfold and 21%. Four more cases have no calculated rate. Nearly all the rates are of silanes and germanes, and none is of Mo, W, Ru, Rh or Ir, nor of an exchange between centres, a silylation, an addition to an oxo or a transfer of O.", "In 47 random cases with a rate, most of them small, a separate search from other random starts gave one over ten times higher in 1 (2%), by 300,000 times, and over ten times lower in 2.", "DFT refines only the potential's lowest saddle for a stage, unless that fails. ", "No site's model was checked against a measurement on a surface. So a small difference between two sites may be chance."], "molecules": {"Mo(N(CH3)2)4": {"spin": "singlet", "reacting_bonds": ["Mo–N 1.93 Å, order 0.96"], "charges_e": ["Mo +0.64"], "dipole_D": 0.0, "symmetry_number": 4}, "cyclo[OSiH2OSiH2]": {"spin": "singlet", "reacting_bonds": ["Si–O 1.68 Å, order 1.06"], "charges_e": ["Si +0.50"], "dipole_D": 0.0, "symmetry_number": 4}, "Mo(OSiH2OSiH2N(CH3)2)(N(CH3)2)3": {"spin": "singlet", "other_spins_over_it_kJ_mol": {"triplet": {"ωB97M-V": 30.5, "PW6B95-D3(BJ)": 30.7, "PBE0-D3(BJ)": 31.3, "r²SCAN-D4": 24.5}}, "reacting_bonds": ["Mo–O 1.93 Å, order 0.72", "Si–N 1.70 Å, order 1.18"], "charges_e": ["Mo +0.69", "Si +0.42"], "dipole_D": 3.43, "symmetry_number": 1}}, "the_parted_bond_in_the_product": "Mo–N 4.34 Å, order 0.00", "reaction_enthalpy_at_298_K_kJ_mol": {"ωB97M-V": -134.1, "PW6B95-D3(BJ)": -129.3, "PBE0-D3(BJ)": -130.4, "r²SCAN-D4": -128.2, "range": "5.9 kJ/mol, 5% of their mean size", "signs": "agree"}, "of_which_zero_point_kJ_mol": 8.8, "reaction_entropy_at_298_K_J_mol_K": -152.3, "ωB97M-V_reaction_free_energy_at_1_bar_kJ_mol": {"100 °C": -76.3, "200 °C": -59.9, "300 °C": -43.5, "400 °C": -27.1}, "paths": [{"whole_spin": "singlet", "tries": 124, "path": "The lowest found. A lower one may exist.", "stages": [{"no_barrier": "On the potential the free reactants can fall together into an intermediate with both the old and the new bonds with no barrier. ωB97X-D3(BJ) single points at 21 places on that approach, from +6 to -104 kJ/mol over those molecules in their lowest spins, show none over 4 kJ/mol, though one between two of them wouldn't show, and that functional and basis tend to bind more than ωB97M-V does."}, {"saddle_between": "an intermediate with both the old and the new bonds and the product, by descents on the potential, whose saddle is like this one", "imaginary_mode_cm-1": "76i", "enthalpy_over_the_free_reactants_at_298_K_kJ_mol": {"ωB97M-V": -72.5, "PW6B95-D3(BJ)": -73.2, "PBE0-D3(BJ)": -61.0, "r²SCAN-D4": -60.7, "range": "12.5 kJ/mol, 19% of their mean size", "signs": "agree"}, "of_which_zero_point_kJ_mol": 14.8, "entropy_at_298_K_J_mol_K": -203.1, "parting": ["Mo–N 2.22 Å, order 0.43", "Si–O 2.15 Å, order 0.36"], "forming": ["Mo–O 2.19 Å, order 0.31", "Si–N 1.83 Å, order 0.78"], "charge_on_the_first_reactants_atoms_e": 0.31, "structure_Å": "Mo 0.00 0.00 0.00; C 0.46 -1.22 -2.64; H 1.47 -0.96 -2.30; H 0.31 -0.79 -3.65; H 0.40 -2.32 -2.73; N -0.54 -0.72 -1.70; C -1.87 -1.19 -2.09; H -2.10 -0.85 -3.12; H -1.92 -2.29 -2.09; H -2.63 -0.80 -1.41; C 2.76 0.99 0.57; H 2.92 2.06 0.84; H 3.72 0.62 0.17; H 2.53 0.43 1.48; N 1.69 0.83 -0.41; C 1.98 1.56 -1.63; H 1.13 1.51 -2.32; H 2.87 1.14 -2.14; H 2.21 2.63 -1.44; C 1.76 -2.21 0.76; H 1.53 -3.18 0.28; H 2.38 -1.63 0.05; H 2.37 -2.42 1.66; N 0.55 -1.49 1.11; C -0.29 -2.32 1.96; H 0.31 -2.72 2.80; H -1.11 -1.73 2.39; H -0.73 -3.17 1.41; C -0.15 3.14 0.28; H 0.93 3.17 0.46; H -0.62 4.03 0.73; H -0.33 3.17 -0.81; N -0.74 1.91 0.84; C -0.49 1.87 2.30; H 0.60 1.88 2.49; H -0.91 0.95 2.73; H -0.94 2.74 2.80; O -2.06 -0.24 0.68; Si -3.30 -0.28 1.71; H -2.97 -0.65 3.11; H -4.44 -1.12 1.25; O -3.64 1.34 1.61; Si -2.53 1.85 0.47; H -2.79 3.32 0.56; H -2.70 1.55 -0.97"}]}], "rates": {"°C": [100, 200, 300, 400], "log10_rate_constant_cm3_per_molecule_and_s": {"ωB97M-V": [-9.6, -9.6, -10.0, -10.7], "PW6B95-D3(BJ)": [-9.6, -9.6, -10.0, -10.7], "PBE0-D3(BJ)": [-9.6, -10.1, -11.0, -11.6], "r²SCAN-D4": [-9.6, -10.1, -11.0, -11.6], "range": [0.0, 0.5, 1.0, 0.9]}, "ωB97M-V_log10_chance_per_collision": [0.0, -0.1, -0.6, -1.3], "ωB97M-V_limited_at_300_°C_by": "a saddle", "ωB97M-V_tunnelling_factor_at_the_highest_saddle": [1.0, 1.0, 1.0, 1.0]}, "doubts": ["Some of these results are doubtful; see the notes after them."], "notes_on_the_results": {"doubts": ["On the potential the singlet saddle's descent towards the products stops in a strained form, about 41 kJ/mol over them. The way between the two wasn't sought, so the barrier may be higher.", "Its highest saddle lies below the free reactants in electronic energy, where transition-state theory overstates the rate."]}, "run_times": ["search over shapes, conformers and spins, with the learned potential OrbMol-v2, 2 runs (37 to 45 atoms): 236 to 1,193 s each on 16 vCPUs (AMD EPYC).", "ωB97X-D3(BJ) relaxations and vibrations, and single points in four functionals, in PySCF (37 atoms): 9,004 s on 16 vCPUs (AMD EPYC).", "search over shapes, conformers and spins, with the learned potential OrbMol-v2 (8 atoms): 16 s on 4 vCPUs (AMD EPYC).", "ωB97X-D3(BJ) relaxations and vibrations, and single points in four functionals, in PySCF (8 atoms): 87 s on 8 vCPUs (AMD EPYC).", "ωB97X-D3(BJ) relaxations and vibrations, and single points in four functionals, in PySCF (45 atoms): 19,831 s on 32 vCPUs (Intel Xeon).", "search for a reaction's path, with the learned potential OrbMol-v2 (45 atoms): 5,212 s on 16 vCPUs (AMD EPYC).", "ωB97X-D3(BJ) single points along a path, in PySCF (45 atoms): 5,798 s on 32 vCPUs (Intel Xeon).", "ωB97X-D3(BJ) saddle search and vibrations, and single points in four functionals, in PySCF (45 atoms): 13,372 s on 32 vCPUs (AMD EPYC).", "ωB97X-D3(BJ) relaxation of a complex, its vibrations, and single points in four functionals, in PySCF, 2 runs (45 atoms): 16,815 to 24,693 s each on 32 vCPUs (AMD EPYC, Intel Xeon).", "ωB97X-V relaxation of a complex, its vibrations, and single points in four functionals, in PySCF, 2 runs (45 atoms): 21,046 to 30,411 s each on 32 vCPUs (AMD EPYC)."]}